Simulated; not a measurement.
{"film": "amorphous InGaZnO₄ of low density (5.53 g/cm³)", "defect": "an oxygen vacancy", "series": "Oxygen vacancies in amorphous InGaZnO₄ of low density (5.53 g/cm³), from site to site", "method": "Plane-wave PAW DFT in our DFT code, at the one k-point (¼, ¼, ¼) and at the film's own fixed lattice. r²SCAN found the structures, with the middle of a smooth cutoff at 330 eV in the searches and then at 540 eV. HSE06, DD-PBE0 and HISS are single points at those structures, at 510 eV. DD-PBE0 has 1/ε∞ = 0.292 of exact exchange, by the film's calculated ε∞, and HISS is a double range-separated hybrid. An even number of electrons was relaxed without spin, and then tested for a lower magnetic state in r²SCAN, but in the hybrids only at saddles with a narrow gap. \"HSE06, relaxed\" is no single point, but has each structure converged again in HSE06. At each charge DFT relaxed starting structures about the site, and for a full shell that stayed there a learned potential proposed more. The lowest form at the site was taken, which needn't be the lowest in the cell. Where hops were searched, it then settled, step by step, into any lower minimum that it reaches with its electrons kept, either over less than 0.2 eV or, if that minimum is no hop away, by a way no higher than its lowest hop. Values are for the settled form unless they say otherwise. A vacancy lies at that O site of the perfect film which is left over when all O are matched to those by the least movement, so it can move while trapped electrons stay on some of the same metals. An ionised one often settles at another site, and its main level then includes that move. Annealing, which wasn't done, would let an ionised one find lower sites and the glass close up further about it, and so raise its levels. A hop moves an O or H by over 1.5 Å to another site, or changes what an H is bonded to. It keeps any trapped electrons at every minimum and saddle on its way, and in r²SCAN has a barrier back of at least 0.15 eV. Its barrier is r²SCAN's highest saddle over the start, with no zero-point energy or correction for images. Where it has several, those within 0.1 eV of that one were tested too, and some lower ones, as where its prefactor is large. Its rate adds the waiting time over any of them that lengthens the wait by a quarter or more in some method. An untested one may still be the slowest. A rate is along that one way, and counts no time in any minimum but the start. A hop's end may fall further. A single hop may be undone, so these aren't the activation energies of diffusion. Climbing-image nudged elastic bands (NEBs) ran towards the likeliest neighbouring minima. A saddle was sought at each hump, and any that converged was relaxed down both sides, until saddles, or NEBs with no hump, joined the two ends, or a few rounds had run. The lowest hops found are given, with each sort of end in turn. Rates are from harmonic transition-state theory with quantum modes and no thermal expansion, times Skodje and Truhlar's tunnelling factor for a parabolic barrier. A prefactor is one saddle's rate divided by exp(−barrier/kT), so it includes the zero-point energy, which the barrier leaves out. Every method's rate has r²SCAN's prefactor, in which any other mode within 15 cm⁻¹ of zero counts as 15. The modes are the whole cell's, at the lower cutoff. Structures and charges are r²SCAN's. In, Ga and Zn count as bonded to O within 2.65, 2.35 and 2.5 Å, and to H within 2.45, 2.2 and 2.25. A bond to O is broken or made if it passes that by 0.15 Å on both sides. Coordinates are in Å from the O, the vacant site, the H or the middle of two H.", "film's_making": "The film is modelled by 8 cubic, periodic and stoichiometric cells of 168 atoms, with no surface and no hydrogen of their own. A learned potential cooled each from a melt, at 10 K/ps from 1,900 to 700 K, in a swollen box that it then released, which left it less dense, with wider voids. r²SCAN relaxed the cells to zero pressure, though a cube keeps a shear stress of about 1 GPa, and aged them: it put a vacancy (neutral, and +2) or a proton at each O, or a hydride beside each metal atom, relaxed, undid that and relaxed again, and kept any form that was over 0.04 eV lower with no O–O or metal–metal bond. A wider search can still find lower ones. A sputtered or ALD film isn't made so, and its structure may differ.", "known_errors": "At 34 sites r²SCAN's search was repeated with twice the effort and another seed. Of their 50 lowest barriers, 37 stayed within 0.05 eV. The rest moved by a median of 24%, and three several-fold, mostly as the defect began in another form. At the full cutoff and with opposite finite differences, 12 hops' r²SCAN prefactors moved by 0.08 of a decade (root mean square; 20%), but the harmonic approximation itself wasn't tested. Converged again in cells eight times as large, in r²SCAN at the lower cutoff, 61 barriers moved by 0.10 eV (root mean square; 12% of their mean), and most where the defect rearranges the film widely. Nine more had saddles whose filled level lay over r²SCAN's conduction edge or within 0.3 eV of it, and at least four of those ionised. Even with their electrons kept at the defect, the nine fell by 25% on average (17% in HSE06 at those structures), and two by over 75%. At the same structures, 31 r²SCAN barriers differed in VASP by 0.05 eV (root mean square; 6%). Against the RPA at the same structures, 36 barriers of defects with H were on average 12% lower in r²SCAN, and 7 to 8% in HSE06 and DD-PBE0, while HISS's scattered by 12%. For 24 of bare vacancies, the root mean square difference was 5% in HSE06 and DD-PBE0, 10% in r²SCAN and 14% in HISS. ", "lab_check": "We found no measured barrier or rate that is known to be this defect's, so these values are unchecked. Models of films' anneals and transistors' drift that were built on like calculations have missed their tests against measurements.", "cell": {"atoms": "In24 Ga24 Zn24 O96", "side_Å": 13.16, "film's_density_g/cm³": 5.53}, "site": "cell 4, site 141 (InGaZn), an O that was chosen at random, apart from its cell's others", "charges": [{"charge": "+2", "start": {"vacant_O_site_in_the_perfect_film": {"its_metals_(and_how_many_O_each_has)": "Ga at 1.85 Å (4 O), Zn at 1.93 Å (4 O), In at 2.10 Å (5 O)", "Bader_charge_e": -1.31, "electron's_potential_energy_over_the_mean_at_O_eV": 0.27}}, "search": "11 relaxations at neighbouring places, 24 NEBs and 23 saddles", "hops": [{"hop": "the vacancy moves", "saddles_on_the_way": 2, "at_the_highest": "a rearrangement on the way", "film's_change": {"furthest_move": "O by 2.09 Å", "move_over_0.5_Å": "2 O, 1 Ga and 1 Zn", "bonds_broken": "1 In–O, 1 Ga–O and 1 Zn–O", "bonds_made": "1 In–O, 1 Ga–O and 2 Zn–O"}, "saddle": {"its_unstable_mode_moves_most": "Ga", "moving_O's_metals": "Ga at 1.89 Å (4 O), Zn at 1.96 Å (4 O), Zn at 2.00 Å (4 O)", "atoms_within_3.5_Å_of_the_moving_O_xyz": "O 0.00 0.00 0.00; Ga -1.72 0.38 0.67; Zn 0.30 -1.75 -0.82; Zn 1.06 -0.15 1.69; Ga 0.16 1.43 -2.10; O -1.59 1.93 1.62; O -2.94 0.38 -0.69; O 1.66 1.66 2.03; O -1.11 -1.94 -2.26; O -2.66 -0.76 1.80; O 2.73 1.87 -0.47; O -0.47 -3.31 0.17; Zn -2.44 -0.49 -2.31; O -1.29 0.91 -3.08; O 1.91 -2.47 -1.51; O 3.26 -0.63 1.11", "imaginary_wavenumber_cm⁻¹": 75}, "end": {"metals_about_the_emptied_site": "In3"}, "end_over_the_start_eV": {"r²SCAN": -1.04, "HSE06": -1.01, "DD-PBE0": -1.01, "HISS": -0.94, "HSE06, relaxed": -1.03}, "barrier_eV": {"r²SCAN": 0.4, "HSE06": 0.46, "DD-PBE0": 0.5, "HISS": 0.62, "HSE06, relaxed": 0.47}, "barrier's_range_across_methods": {"eV": 0.22, "percent_of_their_mean": 45}, "zero-point_change_eV": -0.04, "other_saddles_that_slow_it": [{"over_r²SCAN's_highest_eV": {"r²SCAN": -0.03, "HSE06": -0.02, "DD-PBE0": -0.02, "HISS": 0.0}, "imaginary_wavenumber_cm⁻¹": 61, "zero-point_change_eV": -0.05, "prefactor_THz": {"100 °C": 2.3, "250 °C": 1.8, "400 °C": 1.6}}], "rates": {"100 °C": {"prefactor_THz": 2.2, "log10_of_the_rate_per_second": {"r²SCAN": 6.8, "HSE06": 5.9, "DD-PBE0": 5.4, "HISS": 3.7, "HSE06, relaxed": 5.8}, "range_in_decades": 3.1}, "250 °C": {"prefactor_THz": 1.8, "log10_of_the_rate_per_second": {"r²SCAN": 8.2, "HSE06": 7.6, "DD-PBE0": 7.2, "HISS": 6.0, "HSE06, relaxed": 7.5}, "range_in_decades": 2.2}, "400 °C": {"prefactor_THz": 1.7, "log10_of_the_rate_per_second": {"r²SCAN": 9.0, "HSE06": 8.5, "DD-PBE0": 8.2, "HISS": 7.3, "HSE06, relaxed": 8.5}, "range_in_decades": 1.7}}, "notes": ["Its rates count the other saddle given too, while the barrier and the prefactor beside them are those of r²SCAN's highest alone. A height over it is from single points at both saddles, as the search left them, with spin tested only at a narrow gap. Relaxed HSE06 takes HSE06's."]}, {"hop": "the vacancy moves", "saddles_on_the_way": 2, "film's_change": {"furthest_move": "O by 1.96 Å", "move_over_0.5_Å": "3 O, 1 Ga and 1 In", "bonds_broken": "1 In–O and 1 Zn–O", "bonds_made": "2 In–O and 1 Zn–O"}, "saddle": {"its_unstable_mode_moves_most": "In", "moving_O's_metals": "Zn at 1.83 Å (4 O), Ga at 1.85 Å (4 O), Zn at 2.07 Å (4 O)", "atoms_within_3.5_Å_of_the_moving_O_xyz": "O 0.00 0.00 0.00; Zn -0.65 0.74 1.54; Ga -0.52 -1.31 -1.19; Zn 1.84 -0.92 0.18; O 1.24 -1.57 -1.58; O -1.04 -1.01 2.55; O 1.11 0.99 2.54; O -1.43 -2.70 -0.23; O 3.00 0.63 0.14; O -1.67 -0.75 -2.49; Zn -0.62 2.96 -0.90; Zn 2.20 1.94 1.26; O 1.25 2.98 -0.29; In -0.62 -2.88 1.60", "imaginary_wavenumber_cm⁻¹": 43}, "end": {"metals_about_the_emptied_site": "GaZn2"}, "end_over_the_start_eV": {"r²SCAN": 0.5, "HSE06": 0.52, "DD-PBE0": 0.52, "HISS": 0.6, "HSE06, relaxed": 0.51}, "barrier_eV": {"r²SCAN": 0.67, "HSE06": 0.76, "DD-PBE0": 0.77, "HISS": 0.85, "HSE06, relaxed": 0.76}, "barrier's_range_across_methods": {"eV": 0.18, "percent_of_their_mean": 23}, "zero-point_change_eV": -0.01, "rates": {"100 °C": {"prefactor_THz": 0.32, "log10_of_the_rate_per_second": {"r²SCAN": 2.4, "HSE06": 1.3, "DD-PBE0": 1.1, "HISS": 0.0, "HSE06, relaxed": 1.3}, "range_in_decades": 2.4}, "250 °C": {"prefactor_THz": 0.3, "log10_of_the_rate_per_second": {"r²SCAN": 5.0, "HSE06": 4.2, "DD-PBE0": 4.0, "HISS": 3.3, "HSE06, relaxed": 4.2}, "range_in_decades": 1.7}, "400 °C": {"prefactor_THz": 0.3, "log10_of_the_rate_per_second": {"r²SCAN": 6.4, "HSE06": 5.8, "DD-PBE0": 5.7, "HISS": 5.1, "HSE06, relaxed": 5.8}, "range_in_decades": 1.3}}}, {"hop": "the vacancy moves", "saddles_on_the_way": 2, "at_the_highest": "a rearrangement on the way", "film's_change": {"furthest_move": "O by 2.28 Å", "move_over_0.5_Å": "9 O, 5 Zn, 2 Ga and 1 In", "bonds_broken": "3 In–O, 3 Ga–O and 5 Zn–O", "bonds_made": "3 In–O, 3 Ga–O and 5 Zn–O"}, "saddle": {"its_unstable_mode_moves_most": "Zn", "moving_O's_metals": "Ga at 1.75 Å (3 O), Zn at 1.92 Å (4 O)", "atoms_within_3.5_Å_of_the_moving_O_xyz": "O 0.00 0.00 0.00; Ga -1.49 0.90 -0.20; Zn 0.39 -1.35 -1.31; Zn 1.02 0.66 2.42; O -1.79 2.34 0.82; O -0.50 -3.00 -0.54; O 1.95 2.02 1.56; O -2.88 0.63 -1.29; O 3.23 -0.47 0.23; Ga 3.04 1.38 0.27; O 1.80 -0.96 2.76; O -1.07 -1.50 -2.94", "imaginary_wavenumber_cm⁻¹": 60}, "end": {"metals_about_the_emptied_site": "InGaZn2"}, "end_over_the_start_eV": {"r²SCAN": -1.45, "HSE06": -1.42, "DD-PBE0": -1.38, "HISS": -1.2, "HSE06, relaxed": -1.43}, "barrier_eV": {"r²SCAN": 1.13, "HSE06": 1.24, "DD-PBE0": 1.3, "HISS": 1.47, "HSE06, relaxed": 1.22}, "barrier's_range_across_methods": {"eV": 0.34, "percent_of_their_mean": 27}, "zero-point_change_eV": -0.06, "rates": {"100 °C": {"prefactor_THz": 95.0, "log10_of_the_rate_per_second": {"r²SCAN": -1.3, "HSE06": -2.8, "DD-PBE0": -3.6, "HISS": -5.9, "HSE06, relaxed": -2.5}, "range_in_decades": 4.6}, "250 °C": {"prefactor_THz": 80.0, "log10_of_the_rate_per_second": {"r²SCAN": 3.0, "HSE06": 1.9, "DD-PBE0": 1.3, "HISS": -0.3, "HSE06, relaxed": 2.1}, "range_in_decades": 3.3}, "400 °C": {"prefactor_THz": 75.0, "log10_of_the_rate_per_second": {"r²SCAN": 5.4, "HSE06": 4.6, "DD-PBE0": 4.1, "HISS": 2.9, "HSE06, relaxed": 4.7}, "range_in_decades": 2.6}}}]}, {"charge": "0", "start": {"vacant_O_site_in_the_perfect_film": {"its_metals_(and_how_many_O_each_has)": "Ga at 1.85 Å (4 O), Zn at 1.93 Å (4 O), In at 2.10 Å (5 O)", "Bader_charge_e": -1.31, "electron's_potential_energy_over_the_mean_at_O_eV": 0.27}, "trapped_electrons": {"of_the_highest_filled_level": "Zn with 2 O has 16% (and gains 0.53 e), Ga with 3 O has 12% (and gains 0.52 e), In with 4 O has 7% (and gains 0.27 e)", "closest_of_those_metals": "Zn–Ga at 2.57 Å, against 3.19 in the perfect film"}}, "search": "12 relaxations at neighbouring places, 26 NEBs and 26 saddles", "ionising": "It can give electrons to the conduction band. That way is lower than any hop that was found at this charge, so in r²SCAN it would probably ionise first.", "hops": [{"hop": "the vacancy moves", "saddles_on_the_way": 1, "film's_change": {"furthest_move": "O by 2.82 Å", "move_over_0.5_Å": "2 O and 1 Zn", "bonds_broken": "1 In–O and 1 Ga–O", "bonds_made": "1 In–O, 2 Ga–O and 1 Zn–O"}, "saddle": {"its_unstable_mode_moves_most": "O", "moving_O's_metals": "Zn at 1.91 Å (3 O), In at 2.05 Å (4 O)", "atoms_within_3.5_Å_of_the_moving_O_xyz": "O 0.00 0.00 0.00; Zn 1.22 1.45 0.19; In -1.87 0.09 0.83; Ga 0.82 -2.08 -0.74; O -0.03 -1.54 -2.27; O 2.55 0.38 1.08; In 1.52 -1.14 2.07; O 0.16 0.08 3.11; O -1.82 1.83 2.02; Ga -1.09 2.40 -2.03; Zn 0.71 0.05 -3.28; O 2.76 -1.85 -1.00", "imaginary_wavenumber_cm⁻¹": 206}, "end": {"trapped_electrons": {"of_the_highest_filled_level": "Ga with 3 O has 22% (and gains 0.70 e), In with 4 O has 15% (and gains 0.48 e)", "closest_of_those_metals": "Ga–In at 2.67 Å, against 3.21 in the perfect film"}, "metals_about_the_emptied_site": "In2Ga"}, "end_over_the_start_eV": {"r²SCAN": -0.3, "HSE06": -0.31, "DD-PBE0": -0.3, "HISS": -0.25, "HSE06, relaxed": -0.31}, "barrier_eV": {"r²SCAN": 1.86, "HSE06": 2.14, "DD-PBE0": 2.36, "HISS": 2.7, "HSE06, relaxed": 2.13}, "barrier's_range_across_methods": {"eV": 0.84, "percent_of_their_mean": 38}, "zero-point_change_eV": -0.09, "rates": {"100 °C": {"prefactor_THz": 1700.0, "log10_of_the_rate_per_second": {"DD-PBE0": -16.6}}, "250 °C": {"prefactor_THz": 1200.0, "log10_of_the_rate_per_second": {"DD-PBE0": -7.6}}, "400 °C": {"prefactor_THz": 1100.0, "log10_of_the_rate_per_second": {"DD-PBE0": -2.6}}}, "notes": ["At the saddle, in r²SCAN, HSE06, HISS and relaxed HSE06, the highest filled level lies over the conduction edge or within 0.3 eV of it, so in a larger cell the band may take its electrons.", "Its prefactor is unusually large, as the modes are much softer at the saddle. The harmonic rate may be too high."]}], "notes": ["Its first way out only rearranged the O about it, while its electrons stayed on the same two metals. The search went on past such minima, and counted them as its own site."]}], "note_on_the_runs": "A run of rough relaxations has up to four, with the time of all and the steps of the longest.", "run_times": ["rough r²SCAN relaxations of a search, in our DFT code, 6 runs (167 atoms): 281 to 453 s each on 8 vCPUs (AMD EPYC, Intel Xeon).", "rough r²SCAN bands, with their saddles and descents, in our DFT code, 47 runs (167 atoms): 164 to 1,560 s each on 8 vCPUs (AMD EPYC, Intel Xeon).", "r²SCAN saddle search and single point, in our DFT code, 4 runs (167 atoms): 315 to 395 s each on 8 vCPUs (AMD EPYC, Intel Xeon).", "single points in HSE06, DD-PBE0, HISS, with the search for lower states, in our DFT code, 4 runs (167 atoms): 40 to 57 s each on one H200.", "HSE06 saddle search and single point, in our DFT code, 2 runs (167 atoms): 30 to 36 s each on one H200.", "r²SCAN relaxation and single point, in our DFT code, 5 runs (167 atoms): 258 to 415 s each on 8 vCPUs (AMD EPYC).", "HSE06 relaxation and single point, in our DFT code, 2 runs (167 atoms): 21 to 26 s each on one H200.", "the whole cell's rough r²SCAN force constants, by finite differences, in our DFT code, 3 runs (167 atoms): 174 to 195 s each on one H200.", "single points in HSE06, DD-PBE0, HISS, with the search for lower states, in our DFT code, 4 runs (167 atoms): 40 to 141 s each on one H100.", "HSE06 saddle search and single point, in our DFT code, 2 runs (167 atoms): 35 to 46 s each on one H100.", "HSE06 relaxation and single point, in our DFT code, 2 runs (167 atoms): 24 to 35 s each on one H100.", "the whole cell's rough r²SCAN force constants, by finite differences, in our DFT code, 4 runs (167 atoms): 182 to 240 s each on one H100.", "rough r²SCAN bands, with their saddles and descents, in our DFT code, 3 runs (167 atoms): 13 to 55 s each on one H100.", "single points in r²SCAN, HSE06, DD-PBE0, HISS, with the search for lower states, in our DFT code, 2 runs (167 atoms): 51 to 58 s each on one H100."]}